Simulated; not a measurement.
{"formula": "Ba3Y2OsO9", "space_group": "P-3m1", "property": "Bader charges", "method": {"name": "r²SCAN, with Bader's analysis of the density", "program": "our DFT code", "known_error": "In our tests on over 100 crystals, our DFT code's and VASP's mean charges of an element differed by 0.01 e in the median, and by about 0.3 e at most, in perchlorates, where our DFT code's match a calculation with all the electrons."}, "notes": ["Sites are numbered by element in the order of the structure's list, and are given only where an element's atoms differ by 0.05 e or more.", "A Bader charge is not an oxidation state: in a salt it's usually smaller, and in an alloy it also counts how the atoms share the space.", "Our own script averages the atoms' charges, and gives any maximum of the density on a bond between two like atoms of a non-metal or metalloid to those atoms.", "Electrons between the atoms, as in an electride, count as an atom's unless the density has a maximum there.", "The values leave out spin–orbit coupling.", "The remaining notes are on the crystal's structure and ground state.", "Without a U, r²SCAN can turn an insulating oxide or halide with moments into a metal.", "The magnetic orders were compared without spin–orbit coupling, which is strong on Os, and can change which is lowest.", "r²SCAN can give a metal moments that are too large, or that the real one lacks, and can choose the wrong order."], "caution": "The crystal's structure or ground state is in some doubt; see the notes after the results.", "values": {"mean_charges_e": {"Ba": 1.58, "Y": 2.18, "Os": 2.57, "O": -1.3}, "charges_of_unlike_sites_e": {"O1": -1.44, "O2": -1.22}, "mean_basin_volumes_Å3": {"Ba": 23.6, "Y": 11.8, "Os": 9.9, "O": 14.1}}, "structure": {"cell": {"a": 6.025, "c": 7.345}, "sites": [["Ba", "1a", 0, 0, 0], ["Ba", "2d", "1/3", "2/3", 0.3153], ["Y", "2d", "1/3", "2/3", 0.8276], ["Os", "1b", 0, 0, 0.5], ["O", "3e", 0.5, 0, 0], ["O", "6i", 0.1516, 0.8484, 0.6489]], "relaxed_in": "r²SCAN", "starting_structure": "a guess, made by putting other elements into another crystal's structure, and relaxing or resizing it with learned potentials"}, "ground_state": {"method": "r²SCAN", "program": "our DFT code", "energy_above_hull_meV_per_atom": 6, "magnetic_order": "ferromagnetic", "kind_of_order_is_decided_in_this_method": false}, "notes_on_the_results": {"notes": ["The remaining notes are on the crystal's structure and ground state.", "The magnetic order is undecided, since the lowest states are too close to rank with confidence.", "The Os ions lie on a symmetry axis and, by a rough count from the net moment, may have their d level partly filled. Uniform strains that split it led to no clearly lower state, but no run started from a Jahn–Teller distortion that alternates from ion to ion. So r²SCAN could have missed a gap that needs such a distortion, or an order of the orbitals or charges.", "The ground state's Fermi level lies about 0.5 eV above a gap of about 0.5 eV, with 2 electrons between them for every 15 atoms, and about 0.2 eV below a gap of about 0.5 eV, with 1 hole between them for every 15 atoms.", "Spin–orbit coupling takes the ground state's density of states at the Fermi level from 0.38 to 0.25 per eV per atom."]}, "run_times": {"this_property": ["Our DFT code, r²SCAN single point with Bader charges (15 atoms, 8×8×8 k-mesh, spin-polarised): 55 s on 16 vCPUs (Intel Xeon)."]}}